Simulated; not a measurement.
{"material": "Pm-3m TiRe(110) on Fm-3m MgS(100)", "family": "metals on semiconductors and insulators", "design": {"substrate": "MgS", "film": "TiRe", "fit": 1}, "method": "One abrupt interface between two stoichiometric slabs in vacuum, at 0 K, with the film strained to the substrate. Indices are on the axes of each space group's standard setting. Each crystal was relaxed beforehand in r²SCAN+rVV10 in VASP. The learned potential PET-MAD ranked its faces and endings, and with D3 chose the arrangement, and but for magnetic metals and some other magnets set the film's thinning and inner displacements and each slab's far face, which DFT holds as they are. r²SCAN+rVV10 in our DFT code (PAW, 480 eV, dipole correction) relaxed up to 6 Å on each side of the interface, and the same atoms of each slab alone, for up to three pairs of endings. The values are those of the pair with the highest work of separation less the cost of its two cuts, which is the potential's less what the bare slabs gain in DFT. Band edges are those of the unstrained bulk crystals in HSE06, plus any spin–orbit shift from r²SCAN in VASP, lined up by the atoms' potentials in each slab's middle, and followed to the interface along any field there.", "check_against_measurements": {"summary": "The barriers were compared with published measurements on 249 pairs, whatever face was measured and with a pair's two barriers related by its measured gap, and were 0.45 eV off for electrons and 0.53 for holes (root mean square), with the largest misses on wide gaps. Their differences between two substrates under one metal beat predicting none, though for electrons only narrowly without the gaps of over 5 eV, but those between two metals on one substrate didn't: they were 0.44 eV off against 0.38, though 70% of those measured at 0.2 eV or more had the right sign. The works were compared with those of 62 pairs, mostly from liquid drops on ceramics or glass and then raised by 28% (the median by which the solid metals' calculated surface energies exceed their liquids' measured surface tensions), and were 0.76 J/m² too high on average, most of all on nitrides, SiC and diamond, and their differences were worse than predicting none (1.04 against 0.54 J/m²). The dipole is unchecked. Where two metals' barriers were calculated to differ by 0.65 eV or more, the measured difference was typically a third of that, so a ranking of metals is the calculation's, and may not hold in real contacts. The 25 electron barriers that were calculated at 0.6 eV or less, with 1.5 eV or more for holes, were 0.5 eV too low on average. About a fifth of the library was added after this comparison: most of its magnets, ordered alloys and semimetals, every crystal of over 24 atoms, and those with Pr, Nd or a noble gas. Eleven electron barriers with those metals, seven of them Cr's, were then 0.77 eV off, or 0.43 without Cr on BN, which was 2.2 eV too low. Three more were stopped unfinished.", "properties": {"electron barrier": {"bar": "missed, with an error in a change of substrate of 0.63 eV, against a bar of 0.40 and 1.31 for predicting no change", "least_change_taken_as_resolved": "0.65 eV"}, "hole barrier": {"bar": "missed, with an error in a change of substrate of 0.80 eV, against a bar of 0.40 and 1.71 for predicting no change", "least_change_taken_as_resolved": "0.8 eV"}}, "failed": {"a barrier's change between two metals on one substrate": "an error of 0.44 eV, against a bar of 0.40 and 0.38 for predicting no change", "work of separation": "an error in a change of 1.04 J/m², against a bar of 0.45 and 0.54 for predicting no change"}}, "known_limit": "Against measurements of liquid metals on crystals with a gap, this method's works of separation did worse than predicting no change. They are those of ideal, clean faces, and can be many times the measured ones, above all on diamond, SiC and nitrides. Our DFT code often warns that a k-mesh, which is shifted off Γ, lacks the crystal's symmetry. For 107 bulk crystals with that warning, the HSE06 gaps were within 0.1 eV of VASP's. Its effect on the slabs is untested.", "warnings": ["Nothing tests how far the two crystals would react in time, or whether this interface could be grown. Other faces, endings or oxygen contents can give very different values."], "substrate": {"formula": "MgS", "space_group": "Fm-3m", "lattice_lengths_A": [5.18, 5.18, 5.18], "face": "(100)", "cells_in_the_ending": 1, "outer_planes_before_relaxing": "MgS, MgS at 2.6 Å", "on_the_relaxed_bare_face": "each element's outermost atom lies at a depth of 0.0 Å for S and 0.2 Å for Mg", "hse06_gap_eV": 3.83, "r2scan_rvv10_gap_without_spin_orbit_coupling_eV": 3.46, "spin_orbit_coupling_included": false, "bare_ionisation_energy_eV": 6.0, "bare_electron_affinity_eV": 2.16}, "film": {"formula": "TiRe", "space_group": "Pm-3m", "lattice_lengths_A": [3.097, 3.097, 3.097], "face": "(110)", "cells_in_the_ending": 1, "outer_planes_before_relaxing": "TiRe, TiRe at 2.2 Å", "on_the_relaxed_bare_face": "each element's outermost atom lies at a depth of 0.0 Å for Re and 0.0 Å for Ti", "note": "The lattice lengths are the unstrained crystal's, and the bare levels the strained film's.", "bare_work_function_eV": 4.78}, "fit": "6 cells of TiRe(110) on 6 of MgS(100), with [1-12] along [011], in 80.5 Å² and 156 atoms; the film is strained by +2.4% and −3.4% in the plane and +0.9% along its normal", "values": {"electron_barrier_eV": 0.43, "hole_barrier_eV": 3.4, "work_of_separation_J_per_m2": 1.47, "shortest_distance_across_A": 2.49, "interface_dipole_eV": 2.19}, "standard_errors": {}, "definitions": {"electron_barrier_eV": "The substrate's conduction edge less the Fermi level.", "hole_barrier_eV": "The Fermi level less the substrate's valence edge.", "work_of_separation_J_per_m2": "The energy to part the interface into two relaxed slabs, with the film still strained.", "shortest_distance_across_A": "The shortest distance between an atom of the substrate and one of the film.", "interface_dipole_eV": "How far joining raises the film's levels against the substrate's, from where a common vacuum level puts them."}, "search": ["the learned potential PET-MAD, with D3's dispersion, relaxed 32 placings, and has a work of separation of 2.27 J/m² for this one", "MgS ends, before relaxing and in one cell of its face, in MgS, MgS at 2.6 Å", "TiRe ends, before relaxing and in one cell of its face, in TiRe, TiRe at 2.2 Å"], "other_endings": [], "bonding": "shortest distance across 2.49 Å (Re–S, the film's atom first); contacts within 1.17 times their covalent radii and 0.7 Å of both atoms' shortest: Re–S 7.5 per nm² at 2.49–2.71 Å, Ti–S 8.7 per nm² at 2.62–2.94 Å, Re–Mg 9.9 per nm² at 2.74–3.13 Å, Ti–Mg 9.9 per nm² at 2.83–3.17 Å", "structure": {"cell_A": [[7.326, 0.0, 0.0], [0.0, 10.989, 0.0], [0.0, 0.0, 43.2]], "symbols": "Mg S Mg S Mg S Mg S Mg S Mg S Mg S Mg S Mg S Mg S Mg S Mg S Mg S Mg S Mg S Mg S Mg S Mg S Mg S Mg S Mg S Mg S Mg S Mg S Mg S Mg S Mg S Mg S Mg S Mg S Mg S Mg S Mg S Mg S Mg S Mg S Mg S Mg S Mg S Mg S Mg S Mg S Ti Re Ti Re Ti Re Ti Re Ti Re Ti Re Ti Re Ti Re Ti Re Ti Re Ti Re Ti Re Ti Re Ti Re Ti Re Ti Re Ti Re Ti Re Ti Re Ti Re Ti Re Ti Re Ti Re Ti Re Ti Re Ti Re Ti Re Ti Re Ti Re Ti Re Ti Re Ti Re Ti Re Ti Re Ti Re Ti Re", "substrate_atoms": 84, "positions_from_the_learned_potential_A": [[3.66, 3.66, 7.26], [1.83, 1.83, 7.08], [1.83, 1.83, 9.69], [7.33, 3.66, 9.77], [0.0, 0.0, 12.34], [1.83, 1.83, 12.34], [1.83, 1.83, 14.93], [3.66, 0.0, 14.93], [0.0, 0.0, 17.52], [1.83, 1.83, 17.52], [1.86, 1.84, 20.03], [0.02, 0.01, 20.17], [0.09, 0.01, 22.65], [2.1, 1.97, 23.11], [3.66, 7.32, 7.26], [1.83, 5.49, 7.08], [1.83, 5.49, 9.69], [7.33, 7.32, 9.77], [0.0, 3.66, 12.34], [1.83, 5.49, 12.34], [1.83, 5.49, 14.93], [3.66, 3.66, 14.93], [0.0, 3.66, 17.52], [1.83, 5.49, 17.52], [1.82, 5.5, 19.99], [0.09, 3.64, 20.21], [7.26, 3.66, 22.78], [1.62, 5.65, 23.36], [3.66, 10.99, 7.26], [1.83, 9.15, 7.08], [1.83, 9.16, 9.69], [7.33, 10.99, 9.77], [0.0, 7.33, 12.34], [1.83, 9.16, 12.34], [1.83, 9.16, 14.93], [3.66, 7.33, 14.93], [0.0, 7.33, 17.52], [1.83, 9.16, 17.52], [1.81, 9.16, 20.06], [0.01, 7.36, 20.1], [7.09, 7.39, 22.56], [1.64, 9.08, 23.01], [7.32, 3.66, 7.26], [5.49, 1.83, 7.08], [5.49, 1.83, 9.69], [3.66, 3.66, 9.77], [3.66, 0.0, 12.34], [5.49, 1.83, 12.34], [5.49, 1.83, 14.93], [7.33, 0.0, 14.93], [3.66, 0.0, 17.52], [5.49, 1.83, 17.52], [5.53, 1.84, 20.09], [3.65, 0.0, 20.17], [3.56, 10.95, 22.65], [5.64, 1.73, 22.82], [7.32, 7.32, 7.26], [5.49, 5.49, 7.08], [5.49, 5.49, 9.69], [3.66, 7.32, 9.77], [3.66, 3.66, 12.34], [5.49, 5.49, 12.34], [5.49, 5.49, 14.93], [7.33, 3.66, 14.93], [3.66, 3.66, 17.52], [5.49, 5.49, 17.52], [5.49, 5.5, 19.99], [3.64, 3.65, 20.14], [3.99, 3.64, 22.61], [5.53, 5.49, 22.4], [7.32, 10.99, 7.26], [5.49, 9.15, 7.08], [5.49, 9.16, 9.69], [3.66, 10.99, 9.77], [3.66, 7.33, 12.34], [5.49, 9.16, 12.34], [5.49, 9.16, 14.93], [7.33, 7.33, 14.93], [3.66, 7.33, 17.52], [5.49, 9.16, 17.52], [5.46, 9.15, 20.09], [3.57, 7.33, 20.21], [3.75, 7.27, 22.78], [5.36, 9.22, 22.83], [4.28, 7.25, 36.12], [4.28, 10.0, 36.04], [3.06, 9.09, 33.91], [5.5, 8.17, 33.97], [4.28, 7.25, 31.75], [4.28, 10.0, 31.74], [3.06, 9.09, 29.54], [5.5, 8.17, 29.54], [4.32, 7.26, 27.36], [4.3, 10.0, 27.3], [3.08, 9.08, 25.15], [5.56, 8.16, 25.1], [4.28, 1.76, 36.12], [4.28, 4.5, 36.04], [3.06, 3.59, 33.91], [5.5, 2.68, 33.97], [4.28, 1.76, 31.75], [4.28, 4.51, 31.74], [3.05, 3.59, 29.55], [5.49, 2.67, 29.55], [4.27, 1.74, 27.35], [4.27, 4.52, 27.32], [3.02, 3.52, 25.25], [5.45, 2.7, 25.11], [6.72, 9.09, 36.12], [6.72, 0.84, 36.04], [5.5, 10.92, 33.91], [0.61, 10.0, 33.97], [6.72, 9.08, 31.75], [6.72, 0.84, 31.74], [5.5, 10.91, 29.53], [0.61, 9.99, 29.56], [6.72, 9.1, 27.33], [6.7, 0.84, 27.31], [5.5, 10.92, 25.0], [0.64, 10.05, 25.22], [6.72, 3.59, 36.12], [6.72, 6.34, 36.04], [5.5, 5.42, 33.91], [0.61, 4.51, 33.97], [6.72, 3.59, 31.75], [6.72, 6.34, 31.74], [5.5, 5.43, 29.54], [0.6, 4.5, 29.57], [6.67, 3.59, 27.39], [6.72, 6.33, 27.31], [5.47, 5.43, 24.95], [0.6, 4.58, 25.28], [1.84, 10.92, 36.12], [1.84, 2.67, 36.04], [0.61, 1.76, 33.91], [3.06, 0.84, 33.97], [1.83, 10.92, 31.75], [1.83, 2.67, 31.74], [0.6, 1.75, 29.55], [3.05, 0.85, 29.56], [1.83, 10.91, 27.37], [1.8, 2.68, 27.36], [0.58, 1.78, 25.18], [3.05, 0.81, 25.26], [1.84, 5.42, 36.12], [1.84, 8.17, 36.04], [0.61, 7.26, 33.91], [3.06, 6.34, 33.97], [1.83, 5.42, 31.75], [1.83, 8.17, 31.74], [0.61, 7.26, 29.54], [3.07, 6.35, 29.57], [1.84, 5.43, 27.42], [1.87, 8.17, 27.34], [0.65, 7.29, 25.22], [3.05, 6.24, 25.23]], "relaxed_positions_A": [[3.66, 3.66, 7.26], [1.83, 1.83, 7.08], [1.83, 1.83, 9.69], [7.33, 3.66, 9.77], [0.0, 0.0, 12.34], [1.83, 1.83, 12.34], [1.83, 1.83, 14.93], [3.66, 0.0, 14.93], [0.0, 0.0, 17.52], [1.83, 1.83, 17.52], [1.85, 1.85, 20.12], [0.01, 0.02, 20.13], [0.09, 0.06, 22.66], [2.02, 1.97, 23.03], [3.66, 7.32, 7.26], [1.83, 5.49, 7.08], [1.83, 5.49, 9.69], [7.33, 7.32, 9.77], [0.0, 3.66, 12.34], [1.83, 5.49, 12.34], [1.83, 5.49, 14.93], [3.66, 3.66, 14.93], [0.0, 3.66, 17.52], [1.83, 5.49, 17.52], [1.82, 5.51, 20.11], [0.06, 3.66, 20.15], [7.22, 3.66, 22.77], [1.69, 5.61, 23.21], [3.66, 10.99, 7.26], [1.83, 9.15, 7.08], [1.83, 9.16, 9.69], [7.33, 10.99, 9.77], [0.0, 7.33, 12.34], [1.83, 9.16, 12.34], [1.83, 9.16, 14.93], [3.66, 7.33, 14.93], [0.0, 7.33, 17.52], [1.83, 9.16, 17.52], [1.82, 9.16, 20.14], [0.01, 7.35, 20.07], [7.16, 7.37, 22.62], [1.73, 9.11, 22.86], [7.32, 3.66, 7.26], [5.49, 1.83, 7.08], [5.49, 1.83, 9.69], [3.66, 3.66, 9.77], [3.66, 0.0, 12.34], [5.49, 1.83, 12.34], [5.49, 1.83, 14.93], [7.33, 0.0, 14.93], [3.66, 0.0, 17.52], [5.49, 1.83, 17.52], [5.51, 1.85, 20.15], [3.66, 0.01, 20.12], [3.58, 10.95, 22.66], [5.55, 1.76, 22.75], [7.32, 7.32, 7.26], [5.49, 5.49, 7.08], [5.49, 5.49, 9.69], [3.66, 7.32, 9.77], [3.66, 3.66, 12.34], [5.49, 5.49, 12.34], [5.49, 5.49, 14.93], [7.33, 3.66, 14.93], [3.66, 3.66, 17.52], [5.49, 5.49, 17.52], [5.49, 5.5, 20.01], [3.64, 3.67, 20.11], [3.87, 3.73, 22.66], [5.52, 5.51, 22.42], [7.32, 10.99, 7.26], [5.49, 9.15, 7.08], [5.49, 9.16, 9.69], [3.66, 10.99, 9.77], [3.66, 7.33, 12.34], [5.49, 9.16, 12.34], [5.49, 9.16, 14.93], [7.33, 7.33, 14.93], [3.66, 7.33, 17.52], [5.49, 9.16, 17.52], [5.47, 9.16, 20.15], [3.61, 7.34, 20.14], [3.75, 7.3, 22.77], [5.42, 9.21, 22.8], [4.28, 7.23, 36.13], [4.28, 9.97, 36.06], [3.06, 9.06, 33.92], [5.5, 8.14, 33.99], [4.28, 7.23, 31.76], [4.28, 9.97, 31.75], [3.07, 9.06, 29.56], [5.5, 8.15, 29.56], [4.33, 7.23, 27.36], [4.3, 9.98, 27.32], [3.09, 9.08, 25.17], [5.6, 8.16, 25.12], [4.28, 1.73, 36.13], [4.28, 4.48, 36.06], [3.06, 3.57, 33.92], [5.5, 2.65, 33.99], [4.28, 1.73, 31.76], [4.28, 4.48, 31.75], [3.06, 3.56, 29.58], [5.5, 2.64, 29.56], [4.27, 1.72, 27.38], [4.27, 4.49, 27.35], [3.0, 3.48, 25.34], [5.4, 2.66, 25.11], [6.73, 9.06, 36.13], [6.72, 0.82, 36.06], [5.5, 10.89, 33.92], [0.62, 9.98, 33.99], [6.72, 9.06, 31.76], [6.72, 0.82, 31.75], [5.5, 10.89, 29.56], [0.62, 9.97, 29.57], [6.73, 9.08, 27.36], [6.7, 0.81, 27.32], [5.5, 10.89, 25.03], [0.67, 10.03, 25.17], [6.73, 3.57, 36.13], [6.72, 6.31, 36.06], [5.5, 5.4, 33.92], [0.62, 4.48, 33.99], [6.72, 3.56, 31.76], [6.72, 6.31, 31.75], [5.5, 5.4, 29.56], [0.6, 4.48, 29.59], [6.67, 3.57, 27.38], [6.74, 6.31, 27.35], [5.49, 5.41, 25.04], [0.63, 4.57, 25.24], [1.84, 10.89, 36.13], [1.84, 2.65, 36.06], [0.62, 1.74, 33.92], [3.06, 0.82, 33.99], [1.84, 10.89, 31.76], [1.84, 2.65, 31.75], [0.6, 1.73, 29.56], [3.05, 0.82, 29.57], [1.83, 10.89, 27.37], [1.79, 2.65, 27.38], [0.56, 1.75, 25.2], [3.01, 0.78, 25.23], [1.84, 5.4, 36.13], [1.84, 8.14, 36.06], [0.62, 7.23, 33.92], [3.06, 6.31, 33.99], [1.84, 5.4, 31.76], [1.84, 8.14, 31.75], [0.62, 7.23, 29.58], [3.08, 6.32, 29.58], [1.85, 5.4, 27.44], [1.88, 8.15, 27.37], [0.68, 7.27, 25.32], [3.05, 6.22, 25.21]], "largest_force_eV_per_A": 0.072}, "run_times": ["structure search with the learned potential PET-MAD and D3 (156 atoms): 185 s on 16 vCPUs (AMD EPYC).", "r²SCAN+rVV10 potentials and edges of a bulk crystal in our DFT code (2 atoms): 3 s on 16 vCPUs (AMD EPYC).", "HSE06 band edges of a bulk crystal in our DFT code (2 atoms): 4 s on 16 vCPUs (AMD EPYC).", "r²SCAN+rVV10 relaxation of a slab in our DFT code, 3 runs (72 to 156 atoms): 41 to 948 s each on 16 vCPUs (AMD EPYC, Intel Xeon).", "r²SCAN+rVV10 single point of a slab in our DFT code, 3 runs (72 to 156 atoms): 60 to 1,092 s each on 16 vCPUs (AMD EPYC, Intel Xeon)."]}